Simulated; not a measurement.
{"series": "Adsorption of chlorinating gases on β-Si₃N₄(0001) with 6.0 NH₂ and 6.0 NH per nm²", "what_changes": "the gas", "about": "These values are gathered from the members' own records, and the series may have further members that aren't given here. A pair of members is compared in the methods that have both. The methods disagree on it if two put it in opposite orders, each by more than any stated margin, and it's otherwise too close to tell if one is within that margin. Signs are counted likewise. A percentage is null where the mean size is within the margin. Agreement between methods doesn't show that they're right.", "quantities": [{"quantity": "adsorption energy, in eV", "methods_and_checks": ["Plane-wave PAW DFT, with one adsorbate in a periodic slab's cell. A learned potential proposed the poses, r²SCAN+rVV10 relaxed the best, and the other functionals took its lowest structure, which they relaxed again on metals and left as it was elsewhere, so another form may be lower in them. Each value is for the lowest structure found in which the adsorbate stays whole, counted from the clean slab and the free adsorbate, and is negative for binding. A member that reacted in every start, or in effect in its lowest structure, is missing. Reactions weren't searched for and no barrier was calculated, so a member with no remark on a lower product may be only metastable too. Members can also differ in their cell, as each one's coverage shows, and unlike surfaces in their slab's thickness and in how fully they're ended."], "members": [{"member": "HCl", "note": "0.7 per nm²; no bond to the surface; the search also met a lower product of a reaction, at -1.07 eV in r²SCAN+rVV10; its class is unchecked against measurements", "r²SCAN+rVV10": -0.14, "rev-vdW-DF2": -0.13, "RPBE-D3": -0.15, "HSE06-D3": -0.16, "ωB97M-V": -0.14}, {"member": "Cl2", "note": "0.7 per nm²; Cl partly bonded to the surface's N at 2.21 Å, hydrogen-bonded; its class is unchecked against measurements", "r²SCAN+rVV10": -0.74, "rev-vdW-DF2": -0.72, "RPBE-D3": -0.72, "HSE06-D3": -0.56, "ωB97M-V": -0.28}, {"member": "BCl3", "note": "0.7 per nm²; B bonded to the surface's N at 1.57 Å, hydrogen-bonded; its class is unchecked against measurements", "r²SCAN+rVV10": -1.67, "rev-vdW-DF2": -1.53, "RPBE-D3": -1.55, "HSE06-D3": -1.82, "ωB97M-V": -1.73}, {"member": "SOCl2", "note": "0.7 per nm²; no bond to the surface; its class is unchecked against measurements", "r²SCAN+rVV10": -0.82, "rev-vdW-DF2": -0.73, "RPBE-D3": -0.81, "HSE06-D3": -0.79, "ωB97M-V": -0.78}], "agreement": {"margin": 0.05, "all methods": {"on_each_member's_sign": {"agree": 4, "disagree": 0}, "on_each_pair's_order": {"agree": 5, "disagree": 0, "too_close_to_tell": 1}}, "rev-vdW-DF2 against r²SCAN+rVV10": {"on_each_member's_sign": {"agree": 4, "disagree": 0}, "on_each_pair's_order": {"agree": 5, "disagree": 0, "too_close_to_tell": 1}, "mean_difference": 0.065, "mean_absolute_difference_as_percent_of_the_mean_size": 7.7, "mean_absolute_difference_in_changes_between_members_as_percent_of_their_mean_size": 9.9}, "RPBE-D3 against r²SCAN+rVV10": {"on_each_member's_sign": {"agree": 4, "disagree": 0}, "on_each_pair's_order": {"agree": 6, "disagree": 0}, "mean_difference": 0.035, "mean_absolute_difference_as_percent_of_the_mean_size": 4.7, "mean_absolute_difference_in_changes_between_members_as_percent_of_their_mean_size": 8.6}, "HSE06-D3 against r²SCAN+rVV10": {"on_each_member's_sign": {"agree": 4, "disagree": 0}, "on_each_pair's_order": {"agree": 6, "disagree": 0}, "mean_difference": 0.01, "mean_absolute_difference_as_percent_of_the_mean_size": 11.3, "mean_absolute_difference_in_changes_between_members_as_percent_of_their_mean_size": 22.3}, "ωB97M-V against r²SCAN+rVV10": {"on_each_member's_sign": {"agree": 4, "disagree": 0}, "on_each_pair's_order": {"agree": 6, "disagree": 0}, "mean_difference": 0.11, "mean_absolute_difference_as_percent_of_the_mean_size": 16.6, "mean_absolute_difference_in_changes_between_members_as_percent_of_their_mean_size": 34.3}}}]}